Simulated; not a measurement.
{"formula": "Ca4Cu4Si3", "space_group": "Cmcm", "property": "Bader charges", "method": {"name": "r²SCAN, with Bader's analysis of the density", "program": "our DFT code", "known_error": "In our tests on over 100 crystals, our DFT code's and VASP's mean charges of an element differed by 0.01 e in the median, and by about 0.3 e at most, in perchlorates, where our DFT code's match a calculation with all the electrons."}, "notes": ["Sites are numbered by element in the order of the structure's list, and are given only where an element's atoms differ by 0.05 e or more.", "A Bader charge is not an oxidation state: in a salt it's usually smaller, and in an alloy it also counts how the atoms share the space.", "Our own script averages the atoms' charges, and gives any maximum of the density on a bond between two like atoms of a non-metal or metalloid to those atoms.", "Electrons between the atoms, as in an electride, count as an atom's unless the density has a maximum there."], "values": {"mean_charges_e": {"Ca": 1.34, "Cu": -0.54, "Si": -1.07}, "charges_of_unlike_sites_e": {"Ca1": 1.38, "Ca2": 1.33, "Ca3": 1.33, "Cu1": -0.62, "Cu2": -0.46, "Si1": -1.59, "Si2": -0.82}, "mean_basin_volumes_Å3": {"Ca": 14.7, "Cu": 18.7, "Si": 27.6}}, "structure": {"cell": {"a": 4.216, "b": 10.304, "c": 19.915}, "sites": [["Ca", "4a", 0, 0, 0], ["Ca", "4c", 0, 0.2698, 0.25], ["Ca", "8f", 0, 0.4434, 0.6524], ["Cu", "8f", 0, 0.1518, 0.643], ["Cu", "8f", 0, 0.269, 0.5323], ["Si", "4c", 0, 0.9655, 0.25], ["Si", "8f", 0, 0.2825, 0.0887]], "relaxed_in": "r²SCAN", "starting_structure": "a guess, made by putting other elements into another crystal's structure, and relaxing or resizing it with learned potentials"}, "ground_state": {"method": "r²SCAN", "program": "our DFT code", "energy_above_hull_meV_per_atom": 4, "magnetic_order": "none"}, "run_times": {"this_property": ["Our DFT code, r²SCAN single point with Bader charges (22 atoms, 216 k-points): 28 s on 16 vCPUs (AMD EPYC)."]}}